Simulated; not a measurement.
{"formula": "AcBeH5", "space_group": "R-3c", "property": "Bader charges", "method": {"name": "r²SCAN, with Bader's analysis of the density", "program": "our DFT code", "known_error": "In our tests on over 100 crystals, our DFT code's and VASP's mean charges of an element differed by 0.01 e in the median, and by about 0.3 e at most, in perchlorates, where our DFT code's match a calculation with all the electrons."}, "notes": ["Sites are numbered by element in the order of the structure's list, and are given only where an element's atoms differ by 0.05 e or more.", "A Bader charge is not an oxidation state: in a salt it's usually smaller, and in an alloy it also counts how the atoms share the space.", "Our own script averages the atoms' charges, and gives any maximum of the density on a bond between two like atoms of a non-metal or metalloid to those atoms.", "The values leave out spin–orbit coupling.", "The remaining notes are on the crystal's structure and ground state.", "The gap in r²SCAN is typically 20 to 30% too narrow, by our tests."], "values": {"mean_charges_e": {"Ac": 2.07, "Be": 1.63, "H": -0.74}, "charges_of_unlike_sites_e": {"H1": -0.7, "H2": -0.77}, "mean_basin_volumes_Å3": {"Ac": 22.6, "Be": 1.9, "H": 8.9}}, "structure": {"cell": {"a": 4.435, "c": 24.276}, "sites": [["Ac", "6b", 0, 0, 0], ["Be", "6a", 0, 0, 0.25], ["H", "12c", 0, 0, 0.1801], ["H", "18e", 0.3238, 0, 0.25]], "relaxed_in": "r²SCAN", "starting_structure": "a guess, made by putting other elements into another crystal's structure, and relaxing or resizing it with learned potentials"}, "ground_state": {"method": "r²SCAN", "program": "our DFT code", "energy_above_hull_meV_per_atom": 0, "magnetic_order": "none"}, "run_times": {"this_property": ["Our DFT code, r²SCAN single point with Bader charges (14 atoms, 338 k-points): 17 s on 4 vCPUs (Intel Xeon)."]}}